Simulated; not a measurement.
{"formula": "Sc5Ti5Sn6", "space_group": "Amm2", "property": "Bader charges", "method": {"name": "r²SCAN, with Bader's analysis of the density", "program": "our DFT code", "known_error": "In our tests on over 100 crystals, our DFT code's and VASP's mean charges of an element differed by 0.01 e in the median, and by about 0.3 e at most, in perchlorates, where our DFT code's match a calculation with all the electrons."}, "notes": ["Sites are numbered by element in the order of the structure's list, and are given only where an element's atoms differ by 0.05 e or more.", "A Bader charge is not an oxidation state: in a salt it's usually smaller, and in an alloy it also counts how the atoms share the space.", "Our own script averages the atoms' charges, and gives any maximum of the density on a bond between two like atoms of a non-metal or metalloid to those atoms.", "Electrons between the atoms, as in an electride, count as an atom's unless the density has a maximum there.", "The values leave out spin–orbit coupling.", "The remaining notes are on the crystal's structure and ground state.", "r²SCAN can give a metal moments that are too large, or that the real one lacks, and can choose the wrong order."], "structure": {"cell": {"a": 5.703, "b": 14.241, "c": 8.309}, "sites": [["Sc", "2a", 0, 0, 0], ["Sc", "4d", 0, 0.1188, 0.3645], ["Sc", "4e", 0.5, 0.1198, 0.1268], ["Ti", "2b", 0.5, 0, 0.4928], ["Ti", "8f", 0.2512, 0.1672, 0.7455], ["Sn", "2a", 0, 0, 0.6412], ["Sn", "2b", 0.5, 0, 0.8457], ["Sn", "4d", 0, 0.1992, 0.0463], ["Sn", "4e", 0.5, 0.1952, 0.4455]], "relaxed_in": "r²SCAN", "starting_structure": "a guess, made by putting other elements into another crystal's structure, and relaxing or resizing it with learned potentials"}, "values": {"mean_charges_e": {"Sc": 1.33, "Ti": 0.97, "Sn": -1.91}, "charges_of_unlike_sites_e": {"Ti1": 0.76, "Ti2": 1.02, "Sn1": -1.87, "Sn2": -1.94, "Sn3": -1.97, "Sn4": -1.86}, "mean_basin_volumes_Å3": {"Sc": 14.0, "Ti": 14.1, "Sn": 32.8}}, "ground_state": {"method": "r²SCAN", "program": "our DFT code", "energy_above_hull_meV_per_atom": 6, "magnetic_order": "ferromagnetic"}, "run_times": {"this_property": ["Our DFT code, r²SCAN single point with Bader charges (16 atoms, 288 k-points, spin-polarised): 3.0 min on 16 vCPUs (AMD EPYC)."]}}